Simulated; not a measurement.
{"material": "P4/nmm ZrSiSe(001) on R-3c Ga₂O₃(01-12)", "family": "metals on semiconductors and insulators", "design": {"substrate": "Ga2O3 R-3c", "film": "ZrSiSe", "fit": 1}, "method": "One abrupt interface between two stoichiometric slabs in vacuum, at 0 K, with the film strained to the substrate. Indices are on the axes of each space group's standard setting. Each crystal was relaxed beforehand in r²SCAN+rVV10 in VASP. The learned potential PET-MAD ranked its faces and endings, and with D3 chose the arrangement, and but for magnetic metals and some other magnets set the film's thinning and inner displacements and each slab's far face, which DFT holds as they are. r²SCAN+rVV10 in our DFT code (PAW, 480 eV, dipole correction) relaxed up to 6 Å on each side of the interface, and the same atoms of each slab alone, for up to three pairs of endings. The values are those of the pair with the highest work of separation less the cost of its two cuts, which is the potential's less what the bare slabs gain in DFT. Band edges are those of the unstrained bulk crystals in HSE06, plus any spin–orbit shift from r²SCAN in VASP, lined up by the atoms' potentials in each slab's middle, and followed to the interface along any field there.", "check_against_measurements": {"summary": "The barriers were compared with published measurements on 249 pairs, whatever face was measured and with a pair's two barriers related by its measured gap, and were 0.45 eV off for electrons and 0.53 for holes (root mean square), with the largest misses on wide gaps. Their differences between two substrates under one metal beat predicting none, though for electrons only narrowly without the gaps of over 5 eV, but those between two metals on one substrate didn't: they were 0.44 eV off against 0.38, though 70% of those measured at 0.2 eV or more had the right sign. The works were compared with those of 62 pairs, mostly from liquid drops on ceramics or glass and then raised by 28% (the median by which the solid metals' calculated surface energies exceed their liquids' measured surface tensions), and were 0.76 J/m² too high on average, most of all on nitrides, SiC and diamond, and their differences were worse than predicting none (1.04 against 0.54 J/m²). The dipole is unchecked. Where two metals' barriers were calculated to differ by 0.65 eV or more, the measured difference was typically a third of that, so a ranking of metals is the calculation's, and may not hold in real contacts. The 25 electron barriers that were calculated at 0.6 eV or less, with 1.5 eV or more for holes, were 0.5 eV too low on average. About a fifth of the library was added after this comparison: most of its magnets, ordered alloys and semimetals, every crystal of over 24 atoms, and those with Pr, Nd or a noble gas. Eleven electron barriers with those metals, seven of them Cr's, were then 0.77 eV off, or 0.43 without Cr on BN, which was 2.2 eV too low. Three more were stopped unfinished.", "properties": {"electron barrier": {"bar": "missed, with an error in a change of substrate of 0.63 eV, against a bar of 0.40 and 1.31 for predicting no change", "least_change_taken_as_resolved": "0.65 eV"}, "hole barrier": {"bar": "missed, with an error in a change of substrate of 0.80 eV, against a bar of 0.40 and 1.71 for predicting no change", "least_change_taken_as_resolved": "0.8 eV"}}, "failed": {"a barrier's change between two metals on one substrate": "an error of 0.44 eV, against a bar of 0.40 and 0.38 for predicting no change", "work of separation": "an error in a change of 1.04 J/m², against a bar of 0.45 and 0.54 for predicting no change"}}, "known_limit": "Against measurements of liquid metals on crystals with a gap, this method's works of separation did worse than predicting no change. They are those of ideal, clean faces, and can be many times the measured ones, above all on diamond, SiC and nitrides. Our DFT code often warns that a k-mesh, which is shifted off Γ, lacks the crystal's symmetry. For 107 bulk crystals with that warning, the HSE06 gaps were within 0.1 eV of VASP's. Its effect on the slabs is untested.", "warnings": ["Nothing tests how far the two crystals would react in time, or whether this interface could be grown. Other faces, endings or oxygen contents can give very different values."], "caution": "Some of these results are doubtful; see the notes after them.", "substrate": {"formula": "Ga2O3", "space_group": "R-3c", "lattice_lengths_A": [4.985, 4.985, 13.421], "face": "(01-12)", "cells_in_the_ending": 1, "outer_planes_before_relaxing": "O₂, Ga₂ at 0.3 Å, O₂ at 1.1 Å, Ga₂ at 1.9 Å", "on_the_relaxed_bare_face": "each element's outermost atom lies at a depth of 0.0 Å for O and 0.4 Å for Ga", "hse06_gap_eV": 4.63, "r2scan_rvv10_gap_without_spin_orbit_coupling_eV": 3.53, "spin_orbit_coupling_included": true, "bare_ionisation_energy_eV": 8.15, "bare_electron_affinity_eV": 3.52}, "film": {"formula": "ZrSiSe", "space_group": "P4/nmm", "lattice_lengths_A": [3.61, 3.61, 8.538], "face": "(001)", "cells_in_the_ending": 1, "outer_planes_before_relaxing": "Se, Zr at 1.0 Å", "on_the_relaxed_bare_face": "each element's outermost atom lies at a depth of 0.0 Å for Se, 1.1 Å for Zr and 3.3 Å for Si", "note": "The lattice lengths are the unstrained crystal's, and the bare levels the strained film's.", "bare_work_function_eV": 4.96}, "fit": "2 cells of ZrSiSe(001) on 1 of Ga₂O₃(01-12), with [1-10] along [2-1-10], in 26.5 Å² and 74 atoms; the film is strained by +4.2% and −2.3% in the plane and −0.8% along its normal", "values": {"electron_barrier_eV": 1.95, "hole_barrier_eV": 2.69, "work_of_separation_J_per_m2": 0.81, "shortest_distance_across_A": 2.6, "interface_dipole_eV": -0.51}, "standard_errors": {}, "definitions": {"electron_barrier_eV": "The substrate's conduction edge less the Fermi level.", "hole_barrier_eV": "The Fermi level less the substrate's valence edge.", "work_of_separation_J_per_m2": "The energy to part the interface into two relaxed slabs, with the film still strained.", "shortest_distance_across_A": "The shortest distance between an atom of the substrate and one of the film.", "interface_dipole_eV": "How far joining raises the film's levels against the substrate's, from where a common vacuum level puts them."}, "search": ["the learned potential PET-MAD, with D3's dispersion, relaxed 32 placings, and has a work of separation of 0.88 J/m² for this one", "Ga₂O₃ ends, before relaxing and in one cell of its face, in O₂, Ga₂ at 0.3 Å, O₂ at 1.1 Å, Ga₂ at 1.9 Å", "ZrSiSe ends, before relaxing and in one cell of its face, in Se, Zr at 1.0 Å"], "other_endings": [], "bonding": "shortest distance across 2.60 Å (Se–Ga, the film's atom first); contacts within 1.17 times their covalent radii and 0.7 Å of both atoms' shortest: Se–Ga 7.5 per nm² at 2.60 Å", "structure": {"cell_A": [[4.985, 0.0, 0.0], [0.0, 5.32, 0.0], [0.0, 0.0, 48.0]], "symbols": "O O Ga Ga O O Ga Ga O O O O Ga Ga O O Ga Ga O O O O Ga Ga O O Ga Ga O O O O Ga Ga O O Ga Ga O O O O Ga Ga O O Ga Ga O O Se Zr Si Si Zr Se Se Zr Si Si Zr Se Se Zr Si Si Zr Se Se Zr Si Si Zr Se", "substrate_atoms": 50, "positions_from_the_learned_potential_A": [[0.73, 3.52, 7.2], [1.76, 0.87, 7.19], [2.32, 2.64, 7.62], [0.18, 5.3, 7.62], [4.03, 1.43, 8.18], [3.45, 4.09, 8.18], [4.94, 2.93, 9.0], [2.54, 0.27, 9.0], [1.71, 2.19, 9.43], [0.78, 4.85, 9.43], [3.26, 0.43, 10.78], [4.22, 3.09, 10.78], [0.0, 4.99, 11.15], [2.49, 2.33, 11.15], [1.51, 3.79, 11.91], [0.98, 1.13, 11.91], [2.49, 5.26, 12.67], [4.99, 2.6, 12.67], [4.23, 4.5, 13.01], [3.25, 1.84, 13.01], [0.76, 2.76, 14.44], [1.74, 0.1, 14.44], [2.49, 2.0, 14.78], [4.99, 4.66, 14.78], [4.01, 0.81, 15.54], [3.47, 3.47, 15.54], [4.99, 2.28, 16.3], [2.49, 4.94, 16.3], [1.74, 1.52, 16.64], [0.76, 4.18, 16.64], [3.25, 5.1, 18.07], [4.23, 2.44, 18.07], [4.99, 4.33, 18.41], [2.49, 1.67, 18.41], [1.51, 3.14, 19.16], [0.98, 0.48, 19.16], [2.49, 4.61, 19.92], [0.0, 1.95, 19.92], [4.22, 3.85, 20.28], [3.26, 1.19, 20.28], [0.78, 2.1, 21.66], [1.71, 4.76, 21.66], [2.54, 1.35, 22.05], [4.94, 4.01, 22.06], [4.03, 0.19, 22.84], [3.44, 2.84, 22.84], [0.14, 1.64, 23.48], [2.35, 4.3, 23.48], [1.82, 0.81, 23.89], [0.67, 3.47, 23.89], [2.49, 1.12, 40.81], [4.98, 1.12, 39.68], [3.74, 2.46, 37.55], [3.74, 5.11, 37.55], [2.49, 1.13, 35.4], [0.0, 1.13, 34.38], [2.5, 1.13, 32.26], [0.0, 1.13, 31.24], [3.74, 2.46, 29.1], [3.74, 5.12, 29.1], [2.43, 1.12, 26.97], [4.88, 1.13, 25.99], [4.98, 3.78, 40.81], [2.49, 3.78, 39.68], [1.25, 5.12, 37.55], [1.25, 2.45, 37.55], [0.0, 3.79, 35.4], [2.49, 3.79, 34.38], [0.0, 3.79, 32.26], [2.5, 3.79, 31.24], [1.25, 5.12, 29.11], [1.25, 2.46, 29.11], [0.06, 3.78, 26.97], [2.6, 3.79, 25.99]], "relaxed_positions_A": [[0.73, 3.52, 7.2], [1.76, 0.87, 7.19], [2.32, 2.64, 7.62], [0.18, 5.3, 7.62], [4.03, 1.43, 8.18], [3.45, 4.09, 8.18], [4.94, 2.93, 9.0], [2.54, 0.27, 9.0], [1.71, 2.19, 9.43], [0.78, 4.85, 9.43], [3.26, 0.43, 10.78], [4.22, 3.09, 10.78], [0.0, 4.99, 11.15], [2.49, 2.33, 11.15], [1.51, 3.79, 11.91], [0.98, 1.13, 11.91], [2.49, 5.26, 12.67], [4.99, 2.6, 12.67], [4.23, 4.5, 13.01], [3.25, 1.84, 13.01], [0.76, 2.76, 14.44], [1.74, 0.1, 14.44], [2.49, 2.0, 14.78], [4.99, 4.66, 14.78], [4.01, 0.81, 15.54], [3.47, 3.47, 15.54], [4.99, 2.28, 16.3], [2.49, 4.94, 16.3], [1.74, 1.52, 16.64], [0.76, 4.18, 16.64], [3.25, 5.1, 18.07], [4.23, 2.44, 18.07], [4.99, 4.33, 18.41], [2.49, 1.67, 18.41], [1.51, 3.14, 19.16], [0.98, 0.48, 19.16], [2.49, 4.61, 19.92], [0.0, 1.95, 19.92], [4.22, 3.85, 20.28], [3.26, 1.19, 20.28], [0.78, 2.1, 21.66], [1.71, 4.76, 21.66], [2.54, 1.35, 22.05], [4.94, 4.01, 22.05], [4.03, 0.19, 22.83], [3.45, 2.85, 22.83], [0.14, 1.65, 23.47], [2.35, 4.31, 23.47], [1.82, 0.82, 23.87], [0.67, 3.48, 23.87], [2.49, 1.13, 40.84], [4.98, 1.13, 39.72], [3.74, 2.46, 37.59], [3.74, 5.11, 37.59], [2.49, 1.13, 35.44], [-0.0, 1.13, 34.42], [2.49, 1.13, 32.3], [0.0, 1.13, 31.28], [3.74, 2.46, 29.12], [3.74, 5.12, 29.12], [2.45, 1.13, 26.98], [4.91, 1.13, 26.0], [4.98, 3.79, 40.84], [2.49, 3.79, 39.72], [1.25, 5.12, 37.59], [1.24, 2.45, 37.59], [0.0, 3.79, 35.44], [2.49, 3.79, 34.42], [0.0, 3.79, 32.3], [2.49, 3.79, 31.28], [1.25, 5.12, 29.13], [1.25, 2.46, 29.13], [0.04, 3.79, 26.98], [2.57, 3.79, 26.0]], "largest_force_eV_per_A": 0.04}, "notes_on_the_results": {"warnings": ["ZrSiSe has few states at its Fermi level, which its faces, strain or doping can therefore move, and it's calculated without spin–orbit coupling."]}, "run_times": ["structure search with the learned potential PET-MAD and D3 (74 atoms): 274 s on 16 vCPUs (Intel Xeon).", "r²SCAN+rVV10 potentials and edges of a bulk crystal in our DFT code (10 atoms): 5 s on 16 vCPUs (AMD EPYC).", "HSE06 band edges of a bulk crystal in our DFT code (10 atoms): 7 s on 16 vCPUs (AMD EPYC).", "r²SCAN+rVV10 relaxation of a slab in our DFT code, 3 runs (24 to 74 atoms): 20 to 107 s each on 16 vCPUs (AMD EPYC, Intel Xeon).", "r²SCAN+rVV10 single point of a slab in our DFT code (74 atoms): 484 s on 60 vCPUs (Intel Xeon).", "r²SCAN+rVV10 single point of a slab in our DFT code, 2 runs (24 to 50 atoms): 125 to 157 s each on 16 vCPUs (Intel Xeon)."]}